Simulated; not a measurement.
{"material": "amorphous Sb₂₄Ge₂₁Si₈Se₄₇", "family": "chalcogenide glasses", "design": {"Ge": 21, "As": 0, "Sb": 24, "Si": 8, "Ga": 0, "chalcogens": {"Se": 100}}, "nominal_atomic_percent": {"Sb": 24, "Ge": 21, "Si": 8, "Se": 47.0}, "method": "One small cell of this glass, which a learned potential quenched from the melt. r²SCAN-D3 in the DFT code relaxed the atoms without spin, in a cell whose volume the potential had set, and HSE06 was run on the result. A gap lies between a cell's highest filled and lowest empty levels at Γ. The gap without tail states leaves about four orbitals per hundred atoms out of each band. The formation energy is from the elements' crystals, with no correction. The quench is many orders of magnitude faster than any real melt's, and the glass has no hydrogen or pores, so a deposited film may be denser or lighter. This composition may crystallise or unmix when it is really melted. In tests r²SCAN-D3 lowered the potential's resting cells by 20 to 75 meV/atom, so the potential's structures are approximate.", "check_against_measurements": "None of these values has been checked against measurements.", "atoms_in_the_cell": {"Ge": 17, "Sb": 20, "Se": 38, "Si": 7}, "shows_crystalline_order": false, "formation_energy_ev_per_atom": -0.152, "r2scan_gap_ev": 0.445, "r2scan_gap_without_tail_states_ev": 1.287, "hse06_gap_ev": 0.665, "hse06_gap_without_tail_states_ev": 1.641, "relaxation": {"converged": true, "steps": 20, "energy_change_ev": -1.679, "largest_force_left_ev_per_angstrom": 0.047}, "structure_from_the_learned_potential": {"cubic_cell_side_angstrom": 13.472, "positions_angstrom": {"Ge": [[9.713, 12.341, 2.789], [5.572, 13.293, 7.466], [3.352, 11.201, 4.008], [5.988, 0.472, 3.326], [4.696, 12.902, 5.161], [5.143, 6.441, 1.207], [7.404, 12.079, 8.578], [0.868, 6.656, 3.46], [9.719, 0.386, 11.308], [0.502, 4.847, 10.75], [7.562, 9.681, 7.837], [8.397, 2.776, 8.417], [12.743, 6.513, 12.244], [7.899, 3.548, 10.751], [12.917, 9.033, 8.856], [6.891, 10.368, 3.019], [1.331, 10.058, 5.095]], "Sb": [[11.351, 11.249, 8.884], [10.805, 9.86, 2.978], [7.386, 12.517, 1.471], [9.488, 0.292, 8.613], [3.625, 2.703, 10.217], [1.703, 12.989, 12.983], [3.734, 4.586, 4.348], [0.053, 3.577, 5.773], [12.096, 5.313, 7.666], [9.69, 4.176, 6.468], [7.449, 2.175, 4.796], [5.496, 4.819, 10.927], [2.12, 4.803, 1.918], [11.015, 10.312, 5.974], [0.881, 2.064, 8.094], [9.062, 8.062, 6.246], [9.148, 13.3, 5.29], [13.19, 12.257, 5.219], [8.479, 8.232, 3.406], [0.198, 12.675, 7.979]], "Se": [[12.376, 3.368, 9.482], [12.554, 4.513, 0.309], [2.105, 6.305, 5.507], [8.284, 1.866, 12.455], [1.881, 3.383, 12.011], [6.202, 4.245, 0.366], [9.206, 5.385, 11.63], [4.682, 1.226, 12.063], [1.678, 9.602, 9.446], [7.225, 11.391, 5.221], [5.699, 6.096, 3.618], [9.747, 11.722, 12.461], [13.361, 11.118, 13.093], [12.874, 8.419, 6.497], [7.254, 7.674, 0.415], [4.49, 8.08, 11.14], [11.514, 0.134, 1.816], [3.641, 12.945, 8.886], [4.464, 1.916, 2.127], [6.719, 11.819, 10.863], [11.677, 7.391, 10.058], [2.752, 1.038, 5.362], [11.994, 6.1, 3.723], [3.528, 11.295, 12.33], [9.298, 4.886, 1.951], [5.205, 9.229, 7.566], [4.629, 9.721, 2.644], [11.246, 7.806, 0.286], [6.204, 2.221, 7.253], [0.826, 8.988, 2.947], [5.631, 5.654, 8.411], [1.915, 5.948, 9.123], [7.851, 8.322, 9.835], [2.075, 12.543, 2.272], [12.018, 0.901, 11.757], [1.43, 7.54, 12.639], [0.829, 2.53, 2.48], [11.256, 2.248, 5.613]], "Si": [[11.3, 5.933, 1.533], [4.635, 12.723, 10.95], [8.07, 5.572, 0.137], [2.538, 1.174, 3.099], [2.306, 7.697, 10.532], [11.693, 12.636, 13.212], [5.73, 7.775, 9.216]]}}, "structure_relaxed_by_dft": {"cubic_cell_side_angstrom": 13.472, "positions_angstrom": {"Ge": [[9.725, 12.466, 2.608], [5.597, 13.269, 7.464], [3.532, 10.892, 4.179], [6.006, 0.484, 3.327], [5.166, 12.532, 5.131], [5.219, 6.138, 1.553], [7.47, 12.149, 8.649], [0.954, 6.688, 3.536], [9.761, 0.461, 11.198], [0.362, 4.793, 10.78], [7.679, 9.729, 7.856], [8.357, 2.758, 8.402], [12.807, 6.518, 12.283], [7.714, 3.52, 10.747], [12.858, 9.108, 8.918], [7.046, 10.338, 2.951], [1.65, 9.812, 5.486]], "Sb": [[11.33, 11.264, 8.787], [10.98, 10.129, 2.695], [7.328, 12.504, 1.383], [9.567, 0.36, 8.536], [3.577, 2.839, 10.149], [1.74, 13.045, 13.193], [3.667, 4.505, 4.477], [13.175, 3.627, 5.639], [11.872, 5.412, 7.529], [9.334, 4.389, 6.43], [7.564, 2.153, 4.667], [5.433, 4.89, 10.991], [2.212, 4.842, 1.909], [11.16, 10.335, 5.918], [0.584, 2.177, 7.99], [9.2, 8.327, 6.183], [9.332, 13.433, 5.162], [0.317, 12.357, 5.435], [8.81, 8.375, 3.215], [0.279, 12.742, 8.31]], "Se": [[12.192, 3.51, 9.413], [12.745, 4.586, 0.448], [2.004, 6.273, 5.629], [8.122, 1.724, 12.301], [1.659, 3.143, 11.875], [6.264, 4.042, 0.484], [9.168, 5.253, 11.628], [4.602, 1.26, 11.939], [1.668, 9.574, 9.369], [7.335, 11.373, 5.169], [5.866, 5.714, 3.926], [9.792, 11.841, 12.414], [13.319, 11.261, 13.141], [12.9, 8.433, 6.536], [7.134, 7.461, 0.473], [4.44, 8.173, 10.985], [11.302, 0.523, 1.666], [3.625, 12.928, 8.759], [4.35, 1.936, 2.391], [6.581, 11.711, 10.825], [11.625, 7.678, 10.318], [2.386, 0.657, 5.445], [12.0, 6.277, 3.792], [3.421, 11.319, 12.271], [9.35, 4.723, 1.99], [5.369, 9.21, 7.35], [4.841, 9.421, 2.884], [11.145, 7.672, 0.257], [6.242, 2.189, 7.111], [1.086, 9.035, 3.137], [5.538, 5.64, 8.401], [1.792, 5.876, 9.179], [7.814, 8.319, 9.825], [2.059, 12.428, 2.321], [12.069, 1.037, 11.68], [1.47, 7.576, 12.666], [0.861, 2.522, 2.399], [10.756, 2.592, 5.102]], "Si": [[11.303, 5.843, 1.631], [4.554, 12.733, 10.87], [8.074, 5.411, 0.196], [2.402, 1.064, 3.174], [2.255, 7.706, 10.523], [11.691, 12.844, 13.203], [5.724, 7.788, 9.094]]}}, "run_times": ["a learned potential's quench at 0.5 K/ps in LAMMPS, 4 melts to a run, 4 runs (400 atoms): 4,452 to 5,730 s each on 4 vCPUs (AMD EPYC, Intel Xeon).", "a learned potential's quench of 6 small cells in LAMMPS (81 atoms): 245 s on 4 vCPUs (AMD EPYC).", "r²SCAN-D3 relaxation, 6 runs (78 to 83 atoms): 204 to 370 s each on 16 vCPUs (AMD EPYC, Intel Xeon).", "r²SCAN-D3 single point, 6 runs (78 to 83 atoms): 9 to 61 s each on 16 vCPUs (AMD EPYC, Intel Xeon).", "HSE06 single point, 6 runs (78 to 83 atoms): 27 to 50 s each on 16 vCPUs (AMD EPYC, Intel Xeon)."]}